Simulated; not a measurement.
{"material": "Pm-3m MgPd(100) on I23 Bi₁₂SiO₂₀(100)", "family": "metals on semiconductors and insulators", "design": {"substrate": "Bi12SiO20", "film": "MgPd", "fit": 1}, "method": "One abrupt interface between two stoichiometric slabs in vacuum, at 0 K, with the film strained to the substrate. Indices are on the axes of each space group's standard setting. Each crystal was relaxed beforehand in r²SCAN+rVV10 in VASP. The learned potential PET-MAD ranked its faces and endings, and with D3 chose the arrangement, and but for magnetic metals and some other magnets set the film's thinning and inner displacements and each slab's far face, which DFT holds as they are. r²SCAN+rVV10 in our DFT code (PAW, 480 eV, dipole correction) relaxed up to 6 Å on each side of the interface, and the same atoms of each slab alone, for up to three pairs of endings. The values are those of the pair with the highest work of separation less the cost of its two cuts, which is the potential's less what the bare slabs gain in DFT. Band edges are those of the unstrained bulk crystals in HSE06, plus any spin–orbit shift, lined up by the atoms' potentials in each slab's middle, and followed to the interface along any field there. The spin–orbit shifts of Bi₁₂SiO₂₀ are HSE06's own, on that build. They're how far the whole zone's edges move, against the mean potential, when the coupling is turned on.", "check_against_measurements": {"summary": "The barriers were compared with published measurements on 249 pairs, whatever face was measured and with a pair's two barriers related by its measured gap, and were 0.45 eV off for electrons and 0.53 for holes (root mean square), with the largest misses on wide gaps. Their differences between two substrates under one metal beat predicting none, though for electrons only narrowly without the gaps of over 5 eV, but those between two metals on one substrate didn't: they were 0.44 eV off against 0.38, though 70% of those measured at 0.2 eV or more had the right sign. The works were compared with those of 62 pairs, mostly from liquid drops on ceramics or glass and then raised by 28% (the median by which the solid metals' calculated surface energies exceed their liquids' measured surface tensions), and were 0.76 J/m² too high on average, most of all on nitrides, SiC and diamond, and their differences were worse than predicting none (1.04 against 0.54 J/m²). The dipole is unchecked. Where two metals' barriers were calculated to differ by 0.65 eV or more, the measured difference was typically a third of that, so a ranking of metals is the calculation's, and may not hold in real contacts. The 25 electron barriers that were calculated at 0.6 eV or less, with 1.5 eV or more for holes, were 0.5 eV too low on average. About a fifth of the library was added after this comparison: most of its magnets, ordered alloys and semimetals, every crystal of over 24 atoms, and those with Pr, Nd or a noble gas. Eleven electron barriers with those metals, seven of them Cr's, were then 0.77 eV off, or 0.43 without Cr on BN, which was 2.2 eV too low. Three more were stopped unfinished.", "properties": {"electron barrier": {"bar": "missed, with an error in a change of substrate of 0.63 eV, against a bar of 0.40 and 1.31 for predicting no change", "least_change_taken_as_resolved": "0.65 eV"}, "hole barrier": {"bar": "missed, with an error in a change of substrate of 0.80 eV, against a bar of 0.40 and 1.71 for predicting no change", "least_change_taken_as_resolved": "0.8 eV"}}, "failed": {"a barrier's change between two metals on one substrate": "an error of 0.44 eV, against a bar of 0.40 and 0.38 for predicting no change", "work of separation": "an error in a change of 1.04 J/m², against a bar of 0.45 and 0.54 for predicting no change"}}, "known_limit": "Against measurements of liquid metals on crystals with a gap, this method's works of separation did worse than predicting no change. They are those of ideal, clean faces, and can be many times the measured ones, above all on diamond, SiC and nitrides.", "warnings": ["Only those faces of Bi₁₂SiO₂₀ that have small cells were tried, so it may have one of lower energy.", "Nothing tests how far the two crystals would react in time, or whether this interface could be grown. Other faces, endings or oxygen contents can give very different values."], "caution": "Some of these results are doubtful; see the notes after them.", "substrate": {"formula": "Bi12SiO20", "space_group": "I23", "lattice_lengths_A": [10.07, 10.07, 10.07], "face": "(100)", "cells_in_the_ending": 1, "outer_planes_before_relaxing": "O₂, Bi₄SiO₄ at 1.0 Å, O₂ at 1.9 Å, O₂ at 2.3 Å", "on_the_relaxed_bare_face": "each element's outermost atom lies at a depth of 0.0 Å for O, 0.7 Å for Bi and 0.8 Å for Si", "hse06_gap_eV": 3.2, "r2scan_rvv10_gap_without_spin_orbit_coupling_eV": 2.82, "spin_orbit_coupling_included": true, "bare_ionisation_energy_eV": 6.61, "bare_electron_affinity_eV": 3.41}, "film": {"formula": "MgPd", "space_group": "Pm-3m", "lattice_lengths_A": [3.142, 3.142, 3.142], "face": "(100)", "cells_in_the_ending": 1, "outer_planes_before_relaxing": "Mg, Pd at 1.6 Å", "on_the_relaxed_bare_face": "each element's outermost atom lies at a depth of 0.0 Å for Mg and 1.4 Å for Pd", "note": "The lattice lengths are the unstrained crystal's, and the bare levels the strained film's.", "bare_work_function_eV": 2.98}, "fit": "10 cells of MgPd(100) on 1 of Bi₁₂SiO₂₀(100), with [03-1] along [001], in 101.4 Å² and 212 atoms; the film is strained by +1.3% and +1.3% in the plane and −1.8% along its normal", "values": {"electron_barrier_eV": 0.42, "hole_barrier_eV": 2.78, "work_of_separation_J_per_m2": 1.63, "shortest_distance_across_A": 1.95, "interface_dipole_eV": -0.85}, "standard_errors": {"work_of_separation_J_per_m2": 0.03, "electron_barrier_eV": 0.11, "hole_barrier_eV": 0.11, "interface_dipole_eV": 0.59}, "definitions": {"electron_barrier_eV": "The substrate's conduction edge less the Fermi level.", "hole_barrier_eV": "The Fermi level less the substrate's valence edge.", "work_of_separation_J_per_m2": "The energy to part the interface into two relaxed slabs, with the film still strained.", "shortest_distance_across_A": "The shortest distance between an atom of the substrate and one of the film.", "interface_dipole_eV": "How far joining raises the film's levels against the substrate's, from where a common vacuum level puts them.", "standard_errors": "Rough allowances for tied endings, a field in a slab, charge in r²SCAN's bands or a semimetal's gap on the k-mesh. They aren't statistical, and leave out the method's own error."}, "search": ["the learned potential PET-MAD, with D3's dispersion, relaxed 64 placings of 4 pairs of endings, and has a work of separation of 1.82 J/m² for this one", "Bi₁₂SiO₂₀ ends, before relaxing and in one cell of its face, in O₂, Bi₄SiO₄ at 1.0 Å, O₂ at 1.9 Å, O₂ at 2.3 Å", "MgPd ends, before relaxing and in one cell of its face, in Mg, Pd at 1.6 Å"], "other_endings": ["in the same DFT with Bi₁₂SiO₂₀ ending in O₂, Bi₄O₂ at 0.5 Å, O₄ at 1.2 Å, Bi₄O₂ at 1.8 Å, which ranks 0.05 J/m² behind: electron barrier 0.21 eV, hole barrier 2.99 eV, dipole +0.33 eV and work of separation 1.58 J/m², with a bare ionisation energy of 5.65 eV for Bi₁₂SiO₂₀ and Mg–O nearest across (its joined cell's furthest atom, of O, moved 2.17 Å; less sure, for a rearranged joined cell, a rearranged bare slab and the start of a reaction or of mixing)", "in the same DFT with Bi₁₂SiO₂₀ ending in O₂, Bi₄O₂ at 0.5 Å, O₄ at 1.2 Å, Bi₄O₂ at 1.8 Å and MgPd ending in Pd, Mg at 1.6 Å, which ranks 0.44 J/m² behind: electron barrier 0.70 eV, hole barrier 2.50 eV, dipole +1.33 eV and work of separation 1.20 J/m², with a bare ionisation energy of 5.65 eV for Bi₁₂SiO₂₀, a bare work function of 4.48 eV for MgPd and Mg–O nearest across (its joined cell's furthest atom, of O, moved 1.52 Å; less sure, for a rearranged joined cell and a rearranged bare slab)", "another pair of endings ties with the first, in this ranking or in the potential's alone, so its values could have come first"], "bonding": "shortest distance across 1.95 Å (Mg–O, the film's atom first); contacts within 1.17 times their covalent radii and 0.7 Å of both atoms' shortest: Mg–O 8.9 per nm² at 1.95–2.10 Å, Mg–Bi 2.0 per nm² at 2.77–2.89 Å, Pd–Bi 1.0 per nm² at 3.05 Å", "structure": {"cell_A": [[10.07, 0.0, 0.0], [0.0, 10.07, 0.0], [0.0, 0.0, 44.8]], "symbols": "O O Bi Bi Bi Bi O O O O O O O O Bi Bi Bi Bi O O O O Bi Bi O O Si O O Bi Bi O O O O Bi Bi Bi Bi O O O O O O O O Bi Bi Bi Bi O O O O Bi Bi O O Si O O Bi Bi O O O O Bi Bi Bi Bi O O O O O O O O Bi Bi Bi Bi O O O O Bi Bi O O Si O O Bi Bi O O O O Bi Bi Bi Bi O O O O O O O O Bi Bi Bi Bi O O O O Bi Bi O O Si O O Bi Bi O O Pd Mg Pd Mg Pd Mg Pd Mg Pd Mg Pd Mg Pd Mg Pd Mg Pd Mg Pd Mg Pd Mg Pd Mg Pd Mg Pd Mg Pd Mg Pd Mg Pd Mg Pd Mg Pd Mg Pd Mg Pd Mg Pd Mg Pd Mg Pd Mg Pd Mg Pd Mg Pd Mg Pd Mg Pd Mg Pd Mg Pd Mg Pd Mg Pd Mg Pd Mg Pd Mg Pd Mg Pd Mg Pd Mg Pd Mg Pd Mg", "substrate_atoms": 132, "positions_from_the_learned_potential_A": [[6.63, 5.03, 6.57], [3.43, 5.04, 6.58], [6.82, 9.82, 7.07], [3.25, 0.26, 7.07], [4.97, 6.69, 7.02], [5.09, 3.38, 7.02], [7.86, 7.98, 7.38], [2.21, 2.1, 7.39], [9.87, 3.73, 7.52], [0.2, 6.36, 7.5], [4.95, 1.27, 7.74], [5.12, 8.81, 7.73], [3.08, 7.05, 8.21], [6.98, 3.03, 8.21], [9.78, 8.18, 8.32], [0.28, 1.9, 8.33], [1.93, 5.15, 8.08], [8.12, 4.93, 8.08], [2.47, 9.9, 8.94], [7.6, 0.17, 8.94], [5.77, 6.12, 9.04], [4.3, 3.95, 9.05], [3.26, 8.15, 10.04], [6.81, 1.93, 10.04], [1.31, 2.55, 10.09], [8.75, 7.52, 10.08], [5.03, 5.04, 10.06], [8.76, 2.58, 10.34], [1.31, 7.5, 10.34], [6.82, 8.32, 10.35], [3.25, 1.75, 10.35], [6.08, 4.23, 11.01], [3.99, 5.86, 11.0], [2.44, 0.16, 11.57], [7.63, 9.91, 11.57], [1.83, 4.89, 11.95], [8.24, 5.18, 11.95], [9.92, 1.76, 12.02], [0.15, 8.31, 12.02], [3.05, 3.05, 12.18], [7.02, 7.02, 12.18], [4.9, 8.73, 12.67], [5.17, 1.34, 12.67], [9.94, 6.38, 12.75], [0.13, 3.69, 12.75], [8.08, 1.99, 13.24], [1.99, 8.08, 13.24], [4.89, 3.28, 13.4], [5.18, 6.79, 13.4], [6.86, 0.15, 13.47], [3.21, 9.92, 13.47], [7.51, 4.9, 13.89], [2.56, 5.17, 13.89], [0.95, 0.95, 14.27], [9.12, 9.12, 14.27], [8.31, 3.21, 15.08], [1.76, 6.86, 15.08], [6.38, 7.59, 15.09], [3.69, 2.48, 15.09], [0.0, 0.0, 15.23], [3.69, 7.59, 15.36], [6.38, 2.48, 15.36], [1.76, 3.21, 15.37], [8.31, 6.86, 15.37], [0.95, 9.12, 16.18], [9.12, 0.95, 16.18], [7.51, 5.17, 16.57], [2.56, 4.9, 16.57], [6.86, 9.92, 16.98], [3.21, 0.15, 16.98], [4.89, 6.79, 17.05], [5.18, 3.28, 17.05], [8.08, 8.08, 17.21], [1.99, 1.99, 17.21], [9.94, 3.69, 17.7], [0.13, 6.38, 17.7], [4.9, 1.34, 17.79], [5.17, 8.73, 17.79], [3.05, 7.02, 18.27], [7.02, 3.05, 18.27], [9.92, 8.31, 18.43], [0.15, 1.76, 18.43], [1.83, 5.18, 18.5], [8.24, 4.89, 18.5], [2.48, 9.94, 18.92], [7.59, 0.13, 18.92], [5.99, 5.99, 19.31], [4.08, 4.08, 19.31], [3.28, 8.24, 20.12], [6.79, 1.83, 20.12], [1.34, 2.56, 20.13], [8.73, 7.51, 20.13], [5.04, 5.04, 20.26], [8.73, 2.56, 20.39], [1.34, 7.51, 20.39], [6.79, 8.24, 20.41], [3.28, 1.83, 20.41], [6.1, 4.14, 21.16], [4.04, 5.91, 21.23], [2.61, 0.07, 21.59], [7.48, 9.87, 21.68], [2.06, 4.75, 22.04], [8.12, 5.16, 21.82], [9.99, 1.77, 22.01], [0.2, 8.34, 22.02], [3.03, 2.92, 22.31], [6.98, 6.98, 22.27], [4.97, 8.66, 23.12], [5.14, 1.28, 23.22], [9.77, 6.49, 22.9], [10.06, 3.68, 22.85], [7.97, 1.88, 23.17], [2.03, 8.03, 23.24], [4.55, 2.8, 24.6], [5.31, 6.66, 23.79], [6.8, 0.01, 23.64], [3.2, 9.9, 23.61], [7.59, 4.9, 23.89], [2.91, 5.35, 23.86], [0.62, 0.96, 24.1], [9.34, 8.79, 24.65], [8.45, 3.13, 24.76], [1.99, 6.81, 25.03], [6.78, 7.18, 25.5], [4.09, 1.2, 25.99], [0.05, 0.03, 25.27], [3.88, 7.45, 25.58], [6.43, 2.87, 25.71], [1.42, 3.65, 26.11], [8.77, 6.65, 24.92], [1.34, 9.65, 26.19], [9.03, 0.8, 26.25], [9.27, 7.61, 38.23], [0.2, 5.59, 36.88], [9.27, 7.61, 35.29], [0.2, 5.59, 33.79], [9.25, 7.6, 32.27], [0.2, 5.58, 30.71], [9.18, 7.62, 29.07], [0.16, 5.59, 27.78], [0.2, 0.56, 38.23], [1.21, 8.61, 36.88], [0.21, 0.56, 35.29], [1.21, 8.61, 33.79], [0.2, 0.56, 32.3], [1.2, 8.58, 30.78], [0.24, 0.52, 29.38], [1.17, 8.62, 27.82], [1.21, 3.58, 38.23], [2.22, 1.57, 36.88], [1.21, 3.58, 35.29], [2.22, 1.57, 33.79], [1.21, 3.56, 32.23], [2.26, 1.55, 30.7], [1.25, 3.47, 29.14], [2.43, 1.08, 27.07], [6.25, 8.61, 38.23], [7.25, 6.6, 36.88], [6.25, 8.61, 35.29], [7.25, 6.6, 33.79], [6.24, 8.62, 32.27], [7.25, 6.63, 30.67], [6.19, 8.72, 29.07], [7.06, 6.73, 27.49], [7.25, 1.57, 38.23], [8.26, 9.62, 36.88], [7.26, 1.56, 35.29], [8.26, 9.62, 33.79], [7.25, 1.58, 32.29], [8.23, 9.62, 30.72], [7.21, 1.59, 29.23], [8.22, 9.7, 27.65], [8.26, 4.59, 38.23], [9.27, 2.57, 36.88], [8.26, 4.58, 35.29], [9.27, 2.57, 33.79], [8.25, 4.6, 32.27], [9.25, 2.61, 30.71], [8.18, 4.59, 29.08], [9.32, 2.3, 27.67], [3.22, 9.62, 38.23], [4.23, 7.61, 36.88], [3.23, 9.62, 35.29], [4.23, 7.61, 33.79], [3.23, 9.61, 32.29], [4.27, 7.61, 30.7], [3.27, 9.62, 29.22], [4.21, 7.7, 27.5], [4.23, 2.57, 38.23], [5.24, 0.56, 36.88], [4.23, 2.57, 35.29], [5.24, 0.56, 33.79], [4.24, 2.57, 32.29], [5.24, 0.57, 30.73], [4.28, 2.6, 29.23], [5.24, 0.7, 27.51], [5.24, 5.59, 38.23], [6.25, 3.58, 36.88], [5.24, 5.59, 35.29], [6.25, 3.58, 33.79], [5.25, 5.6, 32.27], [6.24, 3.61, 30.72], [5.29, 5.63, 29.13], [6.3, 3.56, 27.56], [2.22, 6.6, 38.23], [3.22, 4.59, 36.88], [2.22, 6.6, 35.29], [3.22, 4.59, 33.79], [2.23, 6.6, 32.28], [3.23, 4.59, 30.74], [2.25, 6.66, 29.21], [3.34, 4.67, 27.81]], "relaxed_positions_A": [[6.63, 5.03, 6.57], [3.43, 5.04, 6.58], [6.82, 9.82, 7.07], [3.25, 0.26, 7.07], [4.97, 6.69, 7.02], [5.09, 3.38, 7.02], [7.86, 7.98, 7.38], [2.21, 2.1, 7.39], [9.87, 3.73, 7.52], [0.2, 6.36, 7.5], [4.95, 1.27, 7.74], [5.12, 8.81, 7.73], [3.08, 7.05, 8.21], [6.98, 3.03, 8.21], [9.78, 8.18, 8.32], [0.28, 1.9, 8.33], [1.93, 5.15, 8.08], [8.12, 4.93, 8.08], [2.47, 9.9, 8.94], [7.6, 0.17, 8.94], [5.77, 6.12, 9.04], [4.3, 3.95, 9.05], [3.26, 8.15, 10.04], [6.81, 1.93, 10.04], [1.31, 2.55, 10.09], [8.75, 7.52, 10.08], [5.03, 5.04, 10.06], [8.76, 2.58, 10.34], [1.31, 7.5, 10.34], [6.82, 8.32, 10.35], [3.25, 1.75, 10.35], [6.08, 4.23, 11.01], [3.99, 5.86, 11.0], [2.44, 0.16, 11.57], [7.63, 9.91, 11.57], [1.83, 4.89, 11.95], [8.24, 5.18, 11.95], [9.92, 1.76, 12.02], [0.15, 8.31, 12.02], [3.05, 3.05, 12.18], [7.02, 7.02, 12.18], [4.9, 8.73, 12.67], [5.17, 1.34, 12.67], [9.94, 6.38, 12.75], [0.13, 3.69, 12.75], [8.08, 1.99, 13.24], [1.99, 8.08, 13.24], [4.89, 3.28, 13.4], [5.18, 6.79, 13.4], [6.86, 0.15, 13.47], [3.21, 9.92, 13.47], [7.51, 4.9, 13.89], [2.56, 5.17, 13.89], [0.95, 0.95, 14.27], [9.12, 9.12, 14.27], [8.31, 3.21, 15.08], [1.76, 6.86, 15.08], [6.38, 7.59, 15.09], [3.69, 2.48, 15.09], [0.0, 0.0, 15.23], [3.69, 7.59, 15.36], [6.38, 2.48, 15.36], [1.76, 3.21, 15.37], [8.31, 6.86, 15.37], [0.95, 9.12, 16.18], [9.12, 0.95, 16.18], [7.51, 5.17, 16.57], [2.56, 4.9, 16.57], [6.86, 9.92, 16.98], [3.21, 0.15, 16.98], [4.89, 6.79, 17.05], [5.18, 3.28, 17.05], [8.08, 8.08, 17.21], [1.99, 1.99, 17.21], [9.94, 3.69, 17.7], [0.13, 6.38, 17.7], [4.9, 1.34, 17.79], [5.17, 8.73, 17.79], [3.05, 7.02, 18.27], [7.02, 3.05, 18.27], [9.92, 8.31, 18.43], [0.15, 1.76, 18.43], [1.83, 5.18, 18.5], [8.24, 4.89, 18.5], [2.48, 9.94, 18.92], [7.59, 0.13, 18.92], [5.99, 5.99, 19.31], [4.08, 4.08, 19.31], [3.28, 8.24, 20.12], [6.79, 1.83, 20.12], [1.34, 2.56, 20.13], [8.73, 7.51, 20.13], [5.04, 5.04, 20.26], [8.73, 2.56, 20.39], [1.34, 7.51, 20.39], [6.79, 8.24, 20.41], [3.28, 1.83, 20.41], [6.1, 4.13, 21.15], [4.05, 5.93, 21.22], [2.62, 0.05, 21.57], [7.45, 9.89, 21.66], [2.01, 4.75, 22.04], [8.14, 5.17, 21.83], [9.99, 1.77, 22.04], [0.2, 8.31, 22.03], [2.99, 2.9, 22.3], [7.01, 7.01, 22.27], [4.97, 8.65, 23.09], [5.13, 1.28, 23.2], [9.85, 6.43, 22.84], [10.08, 3.69, 22.84], [7.99, 1.88, 23.18], [2.05, 8.02, 23.22], [4.52, 2.81, 24.58], [5.28, 6.66, 23.76], [6.79, 0.02, 23.62], [3.2, 9.88, 23.6], [7.57, 4.89, 23.86], [2.87, 5.33, 23.86], [0.66, 0.97, 24.09], [9.34, 8.83, 24.56], [8.39, 3.15, 24.79], [1.95, 6.81, 25.02], [6.71, 7.17, 25.52], [4.1, 1.18, 25.94], [0.05, 0.04, 25.24], [3.86, 7.44, 25.54], [6.4, 2.9, 25.7], [1.44, 3.62, 26.07], [8.71, 6.71, 24.93], [1.33, 9.62, 26.16], [9.03, 0.8, 26.23], [9.26, 7.6, 38.25], [0.2, 5.59, 36.9], [9.27, 7.6, 35.31], [0.2, 5.59, 33.81], [9.24, 7.58, 32.25], [0.2, 5.56, 30.69], [9.16, 7.61, 29.08], [0.12, 5.57, 27.75], [0.2, 0.55, 38.25], [1.21, 8.61, 36.9], [0.2, 0.55, 35.31], [1.21, 8.61, 33.81], [0.2, 0.56, 32.31], [1.2, 8.57, 30.77], [0.26, 0.51, 29.36], [1.16, 8.6, 27.81], [1.21, 3.57, 38.25], [2.21, 1.56, 36.9], [1.21, 3.57, 35.31], [2.21, 1.56, 33.81], [1.21, 3.57, 32.24], [2.26, 1.55, 30.72], [1.26, 3.46, 29.11], [2.44, 1.05, 27.05], [6.24, 8.61, 38.25], [7.25, 6.6, 36.9], [6.24, 8.61, 35.31], [7.25, 6.6, 33.81], [6.24, 8.61, 32.27], [7.24, 6.62, 30.67], [6.19, 8.72, 29.09], [7.05, 6.72, 27.5], [7.25, 1.56, 38.25], [8.26, 9.62, 36.9], [7.25, 1.56, 35.31], [8.26, 9.62, 33.81], [7.25, 1.57, 32.29], [8.24, 9.61, 30.72], [7.21, 1.58, 29.21], [8.23, 9.7, 27.65], [8.26, 4.58, 38.25], [9.26, 2.57, 36.9], [8.26, 4.58, 35.31], [9.26, 2.57, 33.81], [8.25, 4.6, 32.26], [9.25, 2.59, 30.72], [8.19, 4.55, 29.12], [9.34, 2.29, 27.67], [3.22, 9.62, 38.25], [4.23, 7.6, 36.9], [3.22, 9.62, 35.31], [4.23, 7.6, 33.81], [3.23, 9.6, 32.29], [4.25, 7.61, 30.69], [3.26, 9.64, 29.2], [4.2, 7.68, 27.47], [4.23, 2.57, 38.25], [5.24, 0.55, 36.9], [4.23, 2.57, 35.31], [5.24, 0.55, 33.81], [4.23, 2.57, 32.3], [5.23, 0.56, 30.74], [4.27, 2.57, 29.22], [5.23, 0.69, 27.49], [5.23, 5.59, 38.25], [6.24, 3.58, 36.9], [5.24, 5.59, 35.31], [6.24, 3.58, 33.81], [5.25, 5.61, 32.27], [6.22, 3.6, 30.72], [5.27, 5.63, 29.14], [6.29, 3.56, 27.57], [2.21, 6.6, 38.25], [3.22, 4.58, 36.9], [2.22, 6.59, 35.31], [3.22, 4.58, 33.81], [2.22, 6.59, 32.28], [3.23, 4.59, 30.74], [2.23, 6.63, 29.2], [3.33, 4.65, 27.81]], "largest_force_eV_per_A": 0.046}, "notes_on_the_results": {"warnings": ["The joined cell has rearranged, moving an atom of O in Bi₁₂SiO₂₀ by 1.6 Å, and another search could end elsewhere.", "The crystals have begun to react or mix, and the values include that. These atoms have lost at least half of their shortest bonds to their own crystal, and are bonded to the other: 1 O of Bi₁₂SiO₂₀ (from Bi to Mg) and 1 Bi of Bi₁₂SiO₂₀ (from O to Mg).", "The comparison with measurements had no search of the whole zone, and took every spin–orbit shift from r²SCAN, so it doesn't test how the edges of Bi₁₂SiO₂₀ are found here."]}, "run_times": ["structure search with the learned potential PET-MAD and D3 (212 atoms): 894 s on 16 vCPUs (AMD EPYC).", "r²SCAN+rVV10 potentials and edges of a bulk crystal in our DFT code (33 atoms): 11 s on 16 vCPUs (AMD EPYC).", "HSE06 band edges of a bulk crystal in our DFT code (33 atoms): 18 s on 60 vCPUs (AMD EPYC).", "r²SCAN+rVV10 relaxation of a slab in our DFT code, 7 runs (80 to 212 atoms): 53 to 3,277 s each on 16 vCPUs (AMD EPYC, Intel Xeon).", "r²SCAN+rVV10 single point of a slab in our DFT code, 3 runs (212 atoms): 563 to 701 s each on 60 vCPUs (AMD EPYC, Intel Xeon).", "r²SCAN+rVV10 single point of a slab in our DFT code, 4 runs (80 to 132 atoms): 103 to 264 s each on 16 vCPUs (AMD EPYC).", "HSE06 band edges of Bi₁₂SiO₂₀, at listed points and over the zone, in our DFT code (33 atoms): 38 s on 16 vCPUs (AMD EPYC).", "HSE06 band edges of Bi₁₂SiO₂₀ over the zone, without and with spin–orbit coupling, each started from r²SCAN, in our DFT code (33 atoms): 369 s on 16 vCPUs (Intel Xeon)."]}